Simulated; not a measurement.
{"capacitor": "A film of polar (Pca2₁) ZrO₂ (001), 8 cation planes thick, at the polar bulk's lattice, between Ti-ended TiN(111) electrodes, polarised upwards, with one O moved from the film's outermost layer into the electrode at the top face", "model": "It's a periodic stack at 0 K, which starts as one domain with abrupt, coherent interfaces, though the search may move their outermost anions. One slab of the electrode joins the film's top to the next image's bottom, which shorts the capacitor. The cell's area is 80.0 Å², each plane has 6 of the film's cations, and the electrodes are strained onto it. Unless a change is named, the film starts stoichiometric, with each face ending in half of a plane of O, one for each outermost cation. Polarisation is counted from the cubic fluorite's, with every O kept between its two planes of cations.", "method": "Plane-wave PAW DFT in VASP 6.6.1 at 520 eV, with 2 irreducible k-points, Gaussian smearing of 0.15 eV and no spin. For each face the learned potential PET-MAD proposed structures, from a basin-hopping search of the registry and the outermost atoms' places, at one orientation of the electrode. Where it found several low ones, they were ranked by three DFT steps each, in a film of 6 cation planes whose middle was held as in the bulk. The whole stack's atoms and its third cell vector were then relaxed in r²SCAN+rVV10, with PET-MAD proposing the steps. Every other method is a single point on that structure. In that relaxed stack PET-MAD tried 18 anions to take, 24 places for the atom and 99 starts in which it takes the site of one of the electrode's own non-metal atoms, which goes to the face. After three DFT steps its best starts had 0.14 eV, 0.83 eV and 0.00 eV over the one that was relaxed in r²SCAN+rVV10, as a neutral cell. The defect repeats every 80 Å² (1.3×10¹⁴ cm⁻²), with its nearest image 5.3 Å away. A defect can trade electrons with the electrodes, and a charged one is then a sheet of charge, which can cost more than a dilute one would. No atom enters or leaves the cell. Where atoms took each other's sites, the defect is given where it ended. The emptied site is carried with the cation planes beside it. The bands' shifts are those of the electrostatic potential at the cations. A barrier is the distance from the Fermi level to the film's band edge, extrapolated to its outermost cations along the straight line of the electrostatic potential at its middle's atoms, whose slope is the field. In a polar (001) fluorite that line is fitted with a tail from each face, which falls to 31% a plane, so its field is the one that the middle would have without the faces' distortions. r²SCAN+rVV10's edges are those of a crystal that repeats the film's middle, on a Γ-centred mesh and without spin–orbit coupling. A layer's offset is null where it lacks a fifth or more of the bulk's anions. The outermost layer has the O on both sides of the outermost cations.", "known_errors": "Against measurements of which electrode takes more oxygen from Hf₀.₅Zr₀.₅O₂, three of four pairs are in the right order, which just misses our mark. TiN rightly comes before RuO₂, Mo and Pt, but W wrongly comes after Pt, by 0.3 eV (9%). Faces of nearly the same energy can have very different barriers, and the search can miss a lower one. Between HfO₂, Hf₀.₅Zr₀.₅O₂ and ZrO₂ on one electrode, beyond the usual shift between those films, 30% of the barriers differed by over 0.25 eV (14% of their mean), and the worst by 2.5 eV, which can reverse the change on switching. So such a difference may come from the face that was found, and not from the film or electrode.", "numerical_checks": "The relaxation took 7 DFT points, and left a largest force of 0.044 eV/Å. A single point with spin ended with moments of up to 0.30 µB, on Ti, and an energy 0.106 eV a cell lower.", "doubts": ["Some of these results are doubtful; see the notes after them."], "the_film's_bulk": {"lattice": "stress-free", "atoms_in_its_cell": 12, "that_cell's_r²SCAN+rVV10_edges_A": [5.269, 5.059, 5.081], "angles_deg": [90.0, 90.0, 90.0], "gaps_eV": {"r²SCAN+rVV10": 4.39, "PBEsol": 3.83, "LDA": 3.79, "RPBE": 3.93, "TASK": 5.1, "HSE06": 5.53}, "the_polar_phase's_r²SCAN+rVV10_polarisation_across_the_film_uC_per_cm2": 54.3, "its_PBEsol_optical_permittivity": 5.43}, "the_electrodes": {"crystal": "rock-salt TiN", "face": "Ti-ended TiN(111)", "r²SCAN+rVV10_bulk_a_b_c_A": [4.222, 4.222, 4.222], "principal_strains_to_fit_the_film_percent": [1.9, 1.7], "atomic_planes": 7, "atoms_in_its_first_plane": {"Ti": 10}}, "an_exchange_of_atoms": "The moved O has taken the site of one of the electrode's N, which ended 2.5 Å from the emptied site, at a height of 18.8 Å. So the energy is that of this exchange, which can be several eV under that of a vacancy and an interstitial.", "energy_to_make_it_eV": {"r²SCAN+rVV10": -0.55, "PBEsol": -0.63, "LDA": -0.67, "RPBE": -0.64, "the_methods_agree_in_sign": "yes", "PBEsol_on_a_finer_k-mesh": -0.62, "r²SCAN+rVV10_with_spin": -0.57}, "without_the_defect": {"outcome": "It stays polar, with 85% of the bulk's polarisation across its middle.", "r²SCAN+rVV10_barriers_at_the_bottom_and_top_eV": {"for_electrons": [0.83, 0.26], "for_holes": [3.61, 4.18]}, "r²SCAN+rVV10_upward_field_MV_per_cm": -3.3}, "r²SCAN+rVV10_surroundings": {"the_emptied_site": {"height_above_the_bottom_cation_plane_A": 16.38, "its_nearest_atoms_before_A": "Zr 2.12; Zr 2.12; Zr 2.13; Zr 2.15; O 2.46; O 2.52; O 2.55; O 2.56", "and_after_A": "Zr 1.87; Zr 1.99; Zr 2.04; Zr 2.14; O 2.28; O 2.42; N 2.46; O 2.49"}, "the_moved_or_added_atom": {"height_above_the_bottom_cation_plane_A": 21.26, "its_nearest_atoms_A": "Ti 2.13; Ti 2.17; Ti 2.21; Ti 2.22; Ti 2.26; Ti 2.30; O 2.75; N 2.97", "Bader_charge_e": -1.46, "depth_past_the_electrode's_first_plane_of_metal_A": 1.1}, "electrons_that_the_electrode's_own_atoms_gain_at_the_bottom_and_top_by_Bader": [0.04, -0.78], "cation_planes_from_the_bottom": {"height_A": [0.0, 2.49, 5.05, 7.59, 10.13, 12.68, 15.25, 17.51], "cations'_offset_above_their_layer's_anions_A": [null, 0.24, 0.26, 0.26, 0.26, 0.25, 0.22, null], "that_offset_in_the_bulk_A": [0.29, 0.29, 0.29, 0.29, 0.29, 0.29, 0.29, 0.29], "states_at_the_Fermi_level_per_eV_and_cation": [0.24, 0.019, 0.002, 0.00062, 0.0021, 0.033, 0.14, 0.28], "cations'_mean_Bader_charge_e": [2.21, 2.67, 2.68, 2.68, 2.68, 2.67, 2.47, 1.95], "that_offset_without_the_defect_A": [null, 0.23, 0.25, 0.25, 0.25, 0.24, 0.23, null], "the_defect's_shift_of_the_bands_against_the_Fermi_level_eV": [0.01, 0.05, 0.09, 0.12, 0.15, 0.19, 0.33, 0.2]}}, "r²SCAN+rVV10_structure": {"formula": "O96Zr48Ti40N30", "cell_A": [[5.269, 0.0, 0.0], [0.0, 15.177, 0.0], [-1.502, -7.404, 30.02]], "only_these_atoms_are_printed": "those within 4.5 Å of the defect", "the_emptied_site_x_y_z_A": [1.06, 8.85, 16.38], "atoms_x_y_z_A": "Zr 0.19 7.62 12.66; Zr 2.83 9.99 12.66; O 1.95 6.65 13.34; O 4.55 11.04 13.36; O 4.56 5.96 13.47; O 1.85 11.62 13.55; O 1.28 9.00 13.90; O 3.94 8.66 13.92; Zr 5.18 10.01 15.15; Zr 2.51 7.76 15.25; Zr 2.36 12.69 15.26; Zr 5.05 4.91 15.27; O 1.12 6.36 15.95; O 3.73 11.38 16.07; O 3.85 6.35 16.23; O 1.09 11.27 16.38; O 4.05 8.89 16.47; Zr 2.41 9.85 17.44; Zr 2.46 5.45 17.48; Zr 0.15 7.67 17.51; Zr 4.88 12.53 17.52; Zr 5.11 2.29 17.57; N 0.86 9.28 18.80; O 3.67 11.00 18.84; O 0.90 6.10 18.86; O 3.47 1.82 18.87; O 0.98 12.29 19.02; O 3.48 4.67 19.08; O 0.80 3.25 19.14; Ti 4.31 0.13 19.99; Ti 1.82 7.81 20.09; Ti 4.54 9.33 20.10; Ti 1.77 10.74 20.10; Ti 1.83 1.67 20.11; Ti 1.76 13.81 20.19; Ti 4.29 3.32 20.26; Ti 1.71 4.67 20.28; N 0.02 13.87 21.25; O 5.25 1.69 21.26; N 2.65 0.19 21.30; N 2.59 3.20 21.38; N 5.26 4.76 21.38; Ti 3.57 13.89 22.44; Ti 0.91 0.10 22.49; Ti 3.55 4.75 22.53; Ti 3.40 1.69 22.56; Ti 0.93 3.32 22.58; N 4.40 0.20 23.69; N 1.77 13.85 23.69; N 1.74 1.71 23.71; N 4.40 3.22 23.74; N 1.78 4.75 23.76; Ti 0.04 1.70 24.92"}, "notes_on_the_results": {"doubts": ["In the capacitor that it's compared with, in r²SCAN+rVV10 a band edge at a face is within 0.3 eV of the Fermi level or past it, so carriers may spill into the film and screen it more than they would with the true gap.", "In the capacitor that it's compared with, the top face's electron barrier hardly rises from PBEsol to r²SCAN+rVV10, though the gap does, so electrons in the film probably pin it, and its value with HSE06's edges may be too high.", "Atoms near the defect ended up to 7.9 Å from their sites, so the energy includes their moving, and it may be spread over several sites."]}, "run_times": ["r²SCAN+rVV10 relaxation of the film's bulk crystal in VASP (12 atoms): 608 s on 32 vCPUs (AMD EPYC).", "r²SCAN+rVV10, PBEsol, LDA, RPBE, TASK band edges of the film's bulk crystal in VASP (12 atoms): 92 s on 32 vCPUs (AMD EPYC).", "HSE06 band edges of the film's bulk crystal in VASP (12 atoms): 2,387 s on 32 vCPUs (AMD EPYC).", "r²SCAN+rVV10 Berry phases and PBEsol optical permittivity of the film's bulk crystal in VASP (12 atoms): 736 s on 32 vCPUs (AMD EPYC).", "r²SCAN+rVV10 relaxation of an electrode's bulk crystal in VASP (8 atoms): 752 s on 16 vCPUs (AMD EPYC).", "search for an interface's structure with the learned potential PET-MAD, 2 runs (142 atoms): 797 to 816 s each on 32 vCPUs (AMD EPYC).", "first relaxation of a capacitor with the learned potential PET-MAD, 8 runs (178 to 214 atoms): 14 to 28 s each on 8 vCPUs (AMD EPYC, Intel Xeon).", "r²SCAN+rVV10 relaxation of a capacitor in VASP, with steps from PET-MAD, 12 runs (178 to 214 atoms): 2,758 to 12,395 s each on 32 vCPUs (AMD EPYC, Intel Xeon).", "search for a defect's site with the learned potential PET-MAD, 2 runs (214 atoms): 312 to 435 s each on 32 vCPUs (AMD EPYC, Intel Xeon).", "r²SCAN+rVV10 single point of a capacitor in VASP, with Bader charges by critic2, 2 runs (214 atoms): 1,073 to 2,128 s each on 32 vCPUs (AMD EPYC, Intel Xeon).", "PBEsol, LDA, RPBE single points of a capacitor in VASP, 2 runs (214 atoms): 1,179 to 2,967 s each on 32 vCPUs (AMD EPYC).", "PBEsol single point of a capacitor in VASP, 2 runs (214 atoms): 2,412 to 3,545 s each on 32 vCPUs (AMD EPYC, Intel Xeon).", "r²SCAN+rVV10 single point of a capacitor with spin in VASP, 2 runs (214 atoms): 3,300 to 5,208 s each on 32 vCPUs (AMD EPYC).", "TASK single point of a capacitor in VASP (214 atoms): 2,896 s on 32 vCPUs (AMD EPYC).", "r²SCAN+rVV10 band edges and Berry phase of a crystal that repeats the film's middle in VASP (12 atoms): 106 s on 32 vCPUs (AMD EPYC)."]}